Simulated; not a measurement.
{"material": "P4₂/mnm Ti₂N(110) on C2/c Y₂GeO₅(20-1)", "family": "metals on semiconductors and insulators", "design": {"substrate": "Y2GeO5", "film": "Ti2N", "fit": 1}, "method": "One abrupt interface between two stoichiometric slabs in vacuum, at 0 K, with the film strained to the substrate. Indices are on the axes of each space group's standard setting. Each crystal was relaxed beforehand in r²SCAN+rVV10 in VASP. The learned potential PET-MAD ranked its faces and endings, and with D3 chose the arrangement, and but for magnetic metals and some other magnets set the film's thinning and inner displacements and each slab's far face, which DFT holds as they are. r²SCAN+rVV10 in our DFT code (PAW, 480 eV, dipole correction) relaxed up to 6 Å on each side of the interface, and the same atoms of each slab alone, for up to three pairs of endings. The values are those of the pair with the highest work of separation less the cost of its two cuts, which is the potential's less what the bare slabs gain in DFT. Band edges are those of the unstrained bulk crystals in HSE06, plus any spin–orbit shift from r²SCAN in VASP, lined up by the atoms' potentials in each slab's middle, and followed to the interface along any field there.", "check_against_measurements": {"summary": "The barriers were compared with published measurements on 249 pairs, whatever face was measured and with a pair's two barriers related by its measured gap, and were 0.45 eV off for electrons and 0.53 for holes (root mean square), with the largest misses on wide gaps. Their differences between two substrates under one metal beat predicting none, though for electrons only narrowly without the gaps of over 5 eV, but those between two metals on one substrate didn't: they were 0.44 eV off against 0.38, though 70% of those measured at 0.2 eV or more had the right sign. The works were compared with those of 62 pairs, mostly from liquid drops on ceramics or glass and then raised by 28% (the median by which the solid metals' calculated surface energies exceed their liquids' measured surface tensions), and were 0.76 J/m² too high on average, most of all on nitrides, SiC and diamond, and their differences were worse than predicting none (1.04 against 0.54 J/m²). The dipole is unchecked. Where two metals' barriers were calculated to differ by 0.65 eV or more, the measured difference was typically a third of that, so a ranking of metals is the calculation's, and may not hold in real contacts. The 25 electron barriers that were calculated at 0.6 eV or less, with 1.5 eV or more for holes, were 0.5 eV too low on average. About a fifth of the library was added after this comparison: most of its magnets, ordered alloys and semimetals, every crystal of over 24 atoms, and those with Pr, Nd or a noble gas. Eleven electron barriers with those metals, seven of them Cr's, were then 0.77 eV off, or 0.43 without Cr on BN, which was 2.2 eV too low. Three more were stopped unfinished.", "properties": {"electron barrier": {"bar": "missed, with an error in a change of substrate of 0.63 eV, against a bar of 0.40 and 1.31 for predicting no change", "least_change_taken_as_resolved": "0.65 eV"}, "hole barrier": {"bar": "missed, with an error in a change of substrate of 0.80 eV, against a bar of 0.40 and 1.71 for predicting no change", "least_change_taken_as_resolved": "0.8 eV"}}, "failed": {"a barrier's change between two metals on one substrate": "an error of 0.44 eV, against a bar of 0.40 and 0.38 for predicting no change", "work of separation": "an error in a change of 1.04 J/m², against a bar of 0.45 and 0.54 for predicting no change"}}, "known_limit": "Against measurements of liquid metals on crystals with a gap, this method's works of separation did worse than predicting no change. They are those of ideal, clean faces, and can be many times the measured ones, above all on diamond, SiC and nitrides. Our DFT code often warns that a k-mesh, which is shifted off Γ, lacks the crystal's symmetry. For 107 bulk crystals with that warning, the HSE06 gaps were within 0.1 eV of VASP's. Its effect on the slabs is untested.", "warnings": ["Only those faces of Y₂GeO₅ that have small cells were tried, so it may have one of lower energy.", "Nothing tests how far the two crystals would react in time, or whether this interface could be grown. Other faces, endings or oxygen contents can give very different values."], "caution": "Some of these results are doubtful; see the notes after them.", "substrate": {"formula": "Y2GeO5", "space_group": "C2/c", "lattice_lengths_A": [14.874, 6.804, 10.409], "face": "(20-1)", "cells_in_the_ending": 1, "outer_planes_before_relaxing": "O, YO at 1.2 Å, YGeO at 1.5 Å, O₂ at 1.8 Å", "on_the_relaxed_bare_face": "each element's outermost atom lies at a depth of 0.0 Å for O, 1.1 Å for Y and 1.2 Å for Ge", "hse06_gap_eV": 5.86, "r2scan_rvv10_gap_without_spin_orbit_coupling_eV": 4.73, "spin_orbit_coupling_included": true, "bare_ionisation_energy_eV": 7.55, "bare_electron_affinity_eV": 1.69}, "film": {"formula": "Ti2N", "space_group": "P4_2/mnm", "lattice_lengths_A": [4.933, 4.933, 3.024], "face": "(110)", "cells_in_the_ending": 1, "outer_planes_before_relaxing": "Ti, Ti at 0.7 Å, Ti₂N₂ at 2.1 Å", "on_the_relaxed_bare_face": "each element's outermost atom lies at a depth of 0.0 Å for Ti and 1.8 Å for N", "note": "The lattice lengths are the unstrained crystal's, and the bare levels the strained film's.", "bare_work_function_eV": 3.48}, "fit": "6 cells of Ti₂N(110) on 2 of Y₂GeO₅(20-1), with [1-10] along [010], in 123.1 Å² and 304 atoms; the film is strained by −0.3% and −2.5% in the plane and +0.8% along its normal", "values": {"electron_barrier_eV": 1.04, "hole_barrier_eV": 4.83, "work_of_separation_J_per_m2": 2.7, "shortest_distance_across_A": 1.87, "interface_dipole_eV": 0.75}, "standard_errors": {}, "definitions": {"electron_barrier_eV": "The substrate's conduction edge less the Fermi level.", "hole_barrier_eV": "The Fermi level less the substrate's valence edge.", "work_of_separation_J_per_m2": "The energy to part the interface into two relaxed slabs, with the film still strained.", "shortest_distance_across_A": "The shortest distance between an atom of the substrate and one of the film.", "interface_dipole_eV": "How far joining raises the film's levels against the substrate's, from where a common vacuum level puts them."}, "search": ["the learned potential PET-MAD, with D3's dispersion, relaxed 30 placings of 3 pairs of endings, and has a work of separation of 2.97 J/m² for this one", "Y₂GeO₅ ends, before relaxing and in one cell of its face, in O, YO at 1.2 Å, YGeO at 1.5 Å, O₂ at 1.8 Å", "Ti₂N ends, before relaxing and in one cell of its face, in Ti, Ti at 0.7 Å, Ti₂N₂ at 2.1 Å"], "other_endings": ["in the same DFT with Ti₂N ending in Ti, Ti₂N₂ at 1.4 Å, Ti at 2.8 Å, which ranks 0.84 J/m² behind: electron barrier 0.99 eV, hole barrier 4.87 eV, dipole +1.00 eV and work of separation 1.92 J/m², with a bare work function of 3.68 eV for Ti₂N and Ti–O nearest across (its joined cell's furthest atom, of O, moved 1.04 Å; less sure, for the start of a reaction or of mixing)"], "bonding": "shortest distance across 1.87 Å (Ti–O, the film's atom first); contacts within 1.17 times their covalent radii and 0.7 Å of both atoms' shortest: Ti–O 17.1 per nm² at 1.87–2.42 Å, Ti–Ge 3.3 per nm² at 2.50–2.71 Å, Ti–Y 0.8 per nm² at 3.76 Å", "structure": {"cell_A": [[6.804, 0.0, 0.0], [0.0, 18.089, 0.0], [0.0, 0.0, 44.8]], "symbols": "O O Y O Y Ge O O O O Ge Y O Y O O O O Y O Y Ge O O O O Ge Y O Y O O O O Y O Y Ge O O O O Ge Y O Y O O O O Y O Y Ge O O O O Ge Y O Y O O O O Y O Y Ge O O O O Ge Y O Y O O O O Y O Y Ge O O O O Ge Y O Y O O O O Y O Y Ge O O O O Ge Y O Y O O O O Y O Y Ge O O O O Ge Y O Y O O O O Y O Y Ge O O O O Ge Y O Y O O O O Y O Y Ge O O O O Ge Y O Y O O Ti Ti N N Ti Ti Ti Ti N N Ti Ti Ti Ti N N Ti Ti Ti Ti N N Ti Ti Ti Ti N N Ti Ti Ti Ti N N Ti Ti Ti Ti N N Ti Ti Ti Ti N N Ti Ti Ti Ti N N Ti Ti Ti Ti N N Ti Ti Ti Ti N N Ti Ti Ti Ti N N Ti Ti Ti Ti N N Ti Ti Ti Ti N N Ti Ti Ti Ti N N Ti Ti Ti Ti N N Ti Ti Ti Ti N N Ti Ti Ti Ti N N Ti Ti Ti Ti N N Ti Ti Ti Ti N N Ti Ti Ti Ti N N Ti Ti Ti Ti N N Ti Ti Ti Ti N N Ti Ti Ti Ti N N Ti Ti", "substrate_atoms": 160, "positions_from_the_learned_potential_A": [[0.3, 5.42, 6.79], [6.48, 1.49, 7.52], [1.76, 0.9, 7.89], [1.78, 3.17, 7.93], [6.46, 3.69, 8.04], [0.66, 6.6, 7.98], [4.33, 4.53, 8.35], [6.33, 7.99, 7.89], [3.59, 1.7, 8.93], [6.78, 5.78, 9.45], [3.14, 3.41, 8.98], [4.58, 6.67, 9.04], [2.24, 7.18, 8.56], [5.42, 0.47, 9.11], [4.22, 8.91, 9.5], [5.96, 2.58, 10.01], [2.55, 3.97, 10.52], [4.05, 6.58, 11.08], [1.68, 5.99, 11.25], [2.0, 8.64, 11.38], [4.26, 8.83, 11.71], [6.18, 2.99, 11.68], [2.87, 0.81, 11.88], [0.08, 4.54, 12.05], [0.01, 7.14, 12.33], [0.49, 1.87, 12.39], [0.65, 8.76, 12.54], [2.51, 2.92, 12.55], [4.77, 3.1, 12.75], [5.05, 5.7, 12.87], [2.73, 5.16, 13.09], [4.46, 7.79, 13.67], [4.46, 0.21, 14.15], [2.73, 2.84, 14.73], [5.05, 2.3, 14.95], [4.77, 4.9, 15.08], [2.51, 5.08, 15.27], [4.05, 8.29, 15.28], [0.49, 6.13, 15.43], [0.01, 0.86, 15.49], [6.79, 3.41, 15.96], [2.91, 7.19, 16.02], [6.16, 5.03, 16.17], [0.89, 8.24, 16.18], [5.44, 8.42, 16.38], [1.75, 1.97, 16.5], [4.07, 1.44, 16.72], [2.35, 4.07, 17.3], [5.75, 5.52, 17.78], [0.67, 8.16, 18.37], [5.15, 7.62, 18.59], [2.03, 1.17, 18.71], [4.29, 1.35, 18.91], [2.75, 4.56, 18.92], [6.31, 2.41, 19.07], [3.41, 6.16, 19.15], [3.32, 8.79, 19.57], [3.89, 3.43, 19.65], [0.69, 1.38, 19.82], [5.92, 4.49, 19.67], [1.38, 4.68, 20.07], [1.67, 7.28, 20.16], [6.18, 6.69, 20.26], [4.07, 17.86, 21.88], [1.2, 1.95, 21.39], [5.81, 4.47, 21.88], [1.26, 4.03, 22.42], [1.22, 6.44, 22.37], [5.74, 6.63, 22.3], [4.84, 0.04, 23.54], [3.72, 7.54, 22.16], [2.6, 2.31, 23.85], [2.99, 5.08, 23.71], [6.22, 8.56, 23.45], [2.61, 6.92, 23.51], [1.24, 0.58, 23.19], [5.86, 1.56, 23.34], [4.57, 3.45, 23.44], [6.75, 3.73, 24.17], [1.09, 6.53, 25.47], [3.7, 14.47, 6.79], [3.07, 10.54, 7.52], [5.16, 9.95, 7.89], [5.18, 12.21, 7.93], [3.06, 12.73, 8.04], [4.06, 15.65, 7.98], [0.92, 13.57, 8.35], [2.93, 17.04, 7.89], [0.19, 10.74, 8.93], [3.38, 14.82, 9.45], [6.55, 12.46, 8.98], [1.18, 15.72, 9.04], [5.64, 16.23, 8.56], [2.02, 9.51, 9.11], [0.81, 17.95, 9.5], [2.55, 11.63, 10.01], [5.95, 13.02, 10.52], [0.65, 15.63, 11.08], [5.08, 15.04, 11.25], [5.4, 17.69, 11.38], [0.86, 17.87, 11.71], [2.77, 12.04, 11.68], [6.28, 9.85, 11.88], [3.48, 13.59, 12.05], [3.41, 16.18, 12.33], [3.89, 10.91, 12.39], [4.05, 17.8, 12.54], [5.91, 11.97, 12.55], [1.37, 12.15, 12.75], [1.65, 14.74, 12.87], [6.13, 14.21, 13.09], [1.05, 16.84, 13.67], [1.05, 9.25, 14.15], [6.13, 11.88, 14.73], [1.65, 11.35, 14.95], [1.37, 13.94, 15.08], [5.91, 14.12, 15.27], [0.65, 17.33, 15.28], [3.89, 15.18, 15.43], [3.41, 9.91, 15.49], [3.39, 12.45, 15.96], [6.31, 16.23, 16.02], [2.75, 14.07, 16.17], [4.29, 17.28, 16.18], [2.03, 17.46, 16.38], [5.15, 11.02, 16.5], [0.67, 10.48, 16.72], [5.75, 13.11, 17.3], [2.35, 14.57, 17.78], [4.07, 17.2, 18.37], [1.75, 16.66, 18.59], [5.44, 10.22, 18.71], [0.89, 10.4, 18.91], [6.16, 13.61, 18.92], [2.91, 11.45, 19.07], [6.79, 15.23, 19.12], [6.68, 17.92, 19.65], [0.5, 12.53, 19.71], [4.06, 10.36, 19.78], [2.54, 13.55, 19.75], [4.78, 13.61, 20.03], [5.13, 16.33, 20.16], [2.86, 15.73, 20.25], [0.55, 9.28, 20.93], [4.49, 10.83, 21.4], [2.79, 13.5, 22.08], [4.99, 12.91, 22.25], [5.05, 15.25, 22.2], [2.83, 15.78, 22.41], [0.41, 9.77, 22.58], [0.73, 16.56, 22.06], [6.38, 11.22, 23.25], [6.74, 13.86, 23.5], [2.5, 17.15, 24.09], [6.42, 15.83, 23.26], [4.05, 9.59, 23.23], [2.0, 10.27, 23.02], [1.63, 12.43, 23.59], [3.9, 11.73, 24.28], [4.53, 15.37, 25.42], [1.49, 3.53, 37.78], [4.27, 3.53, 37.77], [2.88, 2.02, 38.01], [6.28, 3.53, 37.77], [6.28, 2.02, 36.47], [2.88, 2.02, 35.83], [4.89, 3.53, 34.38], [0.86, 3.53, 34.38], [6.28, 2.03, 34.39], [2.87, 3.53, 34.38], [2.88, 2.02, 32.97], [6.28, 2.03, 32.33], [1.49, 3.53, 30.9], [4.25, 3.54, 30.9], [2.87, 2.03, 30.9], [6.28, 3.53, 30.89], [6.27, 2.02, 29.48], [2.88, 2.02, 28.79], [4.9, 3.54, 27.31], [0.86, 3.53, 27.51], [6.27, 2.02, 27.44], [2.87, 3.54, 27.27], [2.8, 2.06, 25.85], [6.39, 2.13, 25.41], [1.49, 6.55, 37.78], [4.27, 6.54, 37.77], [2.88, 5.04, 38.01], [6.28, 6.54, 37.77], [6.28, 5.04, 36.47], [2.88, 5.04, 35.83], [4.89, 6.55, 34.38], [0.86, 6.55, 34.38], [6.28, 5.04, 34.39], [2.87, 6.55, 34.38], [2.88, 5.04, 32.97], [6.28, 5.04, 32.33], [1.49, 6.54, 30.9], [4.25, 6.55, 30.9], [2.87, 5.04, 30.9], [6.28, 6.55, 30.89], [6.25, 5.04, 29.51], [2.91, 5.02, 28.82], [4.89, 6.54, 27.38], [0.86, 6.56, 27.56], [6.27, 5.06, 27.51], [2.9, 6.53, 27.41], [2.77, 5.1, 25.94], [6.6, 5.02, 25.54], [1.49, 9.56, 37.78], [4.27, 9.56, 37.77], [2.88, 8.05, 38.01], [6.28, 9.56, 37.77], [6.28, 8.05, 36.47], [2.88, 8.05, 35.83], [4.89, 9.56, 34.38], [0.86, 9.56, 34.38], [6.28, 8.06, 34.39], [2.87, 9.56, 34.38], [2.88, 8.05, 32.97], [6.28, 8.05, 32.33], [1.49, 9.56, 30.9], [4.25, 9.57, 30.9], [2.87, 8.06, 30.9], [6.28, 9.56, 30.89], [6.26, 8.06, 29.48], [2.88, 8.07, 28.83], [4.89, 9.57, 27.37], [0.82, 9.6, 27.37], [6.26, 8.06, 27.43], [2.85, 9.54, 27.34], [2.69, 7.99, 25.99], [6.46, 7.98, 25.43], [1.49, 12.58, 37.78], [4.27, 12.57, 37.77], [2.88, 11.07, 38.01], [6.28, 12.57, 37.77], [6.28, 11.07, 36.47], [2.88, 11.07, 35.83], [4.89, 12.58, 34.38], [0.86, 12.58, 34.38], [6.28, 11.07, 34.39], [2.87, 12.58, 34.38], [2.88, 11.07, 32.97], [6.28, 11.07, 32.33], [1.49, 12.57, 30.9], [4.25, 12.58, 30.9], [2.87, 11.07, 30.9], [6.28, 12.58, 30.89], [6.3, 11.07, 29.47], [2.84, 11.06, 28.82], [4.9, 12.6, 27.61], [0.85, 12.56, 27.27], [6.27, 11.09, 27.37], [2.88, 12.57, 27.39], [3.05, 11.08, 26.02], [5.72, 11.37, 25.35], [1.49, 15.59, 37.78], [4.27, 15.59, 37.77], [2.88, 14.08, 38.01], [6.28, 15.59, 37.77], [6.28, 14.08, 36.47], [2.88, 14.08, 35.83], [4.89, 15.59, 34.38], [0.86, 15.59, 34.38], [6.28, 14.08, 34.39], [2.87, 15.59, 34.38], [2.88, 14.08, 32.97], [6.28, 14.08, 32.33], [1.49, 15.59, 30.9], [4.25, 15.6, 30.9], [2.87, 14.09, 30.9], [6.28, 15.59, 30.89], [6.33, 14.09, 29.51], [2.84, 14.07, 28.85], [4.88, 15.58, 27.55], [0.84, 15.6, 27.41], [6.3, 14.09, 27.48], [2.83, 15.59, 27.41], [3.15, 14.06, 26.07], [6.24, 14.16, 25.44], [1.49, 0.52, 37.78], [4.27, 0.52, 37.77], [2.88, 17.1, 38.01], [6.28, 0.51, 37.77], [6.28, 17.1, 36.47], [2.88, 17.1, 35.83], [4.89, 0.52, 34.38], [0.86, 0.52, 34.38], [6.28, 17.1, 34.39], [2.87, 0.52, 34.38], [2.88, 17.1, 32.97], [6.28, 17.1, 32.33], [1.49, 0.52, 30.9], [4.25, 0.52, 30.9], [2.87, 17.1, 30.9], [6.28, 0.52, 30.89], [6.29, 17.1, 29.5], [2.85, 17.12, 28.82], [4.87, 0.53, 27.41], [0.84, 0.51, 27.33], [6.27, 17.1, 27.48], [2.86, 0.52, 27.26], [2.93, 17.04, 25.92], [5.92, 16.93, 25.48]], "relaxed_positions_A": [[0.3, 5.42, 6.79], [6.48, 1.49, 7.52], [1.76, 0.9, 7.89], [1.78, 3.17, 7.93], [6.46, 3.69, 8.04], [0.66, 6.6, 7.98], [4.33, 4.53, 8.35], [6.33, 7.99, 7.89], [3.59, 1.7, 8.93], [6.78, 5.78, 9.45], [3.14, 3.41, 8.98], [4.58, 6.67, 9.04], [2.24, 7.18, 8.56], [5.42, 0.47, 9.11], [4.22, 8.91, 9.5], [5.96, 2.58, 10.01], [2.55, 3.97, 10.52], [4.05, 6.58, 11.08], [1.68, 5.99, 11.25], [2.0, 8.64, 11.38], [4.26, 8.83, 11.71], [6.18, 2.99, 11.68], [2.87, 0.81, 11.88], [0.08, 4.54, 12.05], [0.01, 7.14, 12.33], [0.49, 1.87, 12.39], [0.65, 8.76, 12.54], [2.51, 2.92, 12.55], [4.77, 3.1, 12.75], [5.05, 5.7, 12.87], [2.73, 5.16, 13.09], [4.46, 7.79, 13.67], [4.46, 0.21, 14.15], [2.73, 2.84, 14.73], [5.05, 2.3, 14.95], [4.77, 4.9, 15.08], [2.51, 5.08, 15.27], [4.05, 8.29, 15.28], [0.49, 6.13, 15.43], [0.01, 0.86, 15.49], [6.79, 3.41, 15.96], [2.91, 7.19, 16.02], [6.16, 5.03, 16.17], [0.89, 8.24, 16.18], [5.44, 8.42, 16.38], [1.75, 1.97, 16.5], [4.07, 1.44, 16.72], [2.35, 4.07, 17.3], [5.75, 5.52, 17.78], [0.67, 8.16, 18.37], [5.15, 7.62, 18.59], [2.03, 1.17, 18.71], [4.29, 1.35, 18.91], [2.75, 4.56, 18.92], [6.31, 2.41, 19.07], [3.39, 6.17, 19.1], [3.31, 8.8, 19.55], [3.9, 3.43, 19.6], [0.68, 1.37, 19.82], [5.93, 4.5, 19.7], [1.38, 4.68, 20.06], [1.67, 7.28, 20.21], [6.16, 6.68, 20.24], [4.19, 17.87, 21.78], [1.22, 1.94, 21.36], [5.75, 4.49, 21.86], [1.23, 4.02, 22.44], [1.16, 6.42, 22.38], [5.69, 6.65, 22.3], [4.88, 0.08, 23.49], [3.64, 7.51, 22.11], [2.54, 2.32, 23.82], [2.94, 5.05, 23.65], [6.18, 8.59, 23.4], [2.57, 6.93, 23.52], [1.19, 0.57, 23.2], [5.85, 1.62, 23.21], [4.52, 3.43, 23.41], [6.68, 3.77, 24.14], [1.06, 6.56, 25.44], [3.7, 14.47, 6.79], [3.07, 10.54, 7.52], [5.16, 9.95, 7.89], [5.18, 12.21, 7.93], [3.06, 12.73, 8.04], [4.06, 15.65, 7.98], [0.92, 13.57, 8.35], [2.93, 17.04, 7.89], [0.19, 10.74, 8.93], [3.38, 14.82, 9.45], [6.55, 12.46, 8.98], [1.18, 15.72, 9.04], [5.64, 16.23, 8.56], [2.02, 9.51, 9.11], [0.81, 17.95, 9.5], [2.55, 11.63, 10.01], [5.95, 13.02, 10.52], [0.65, 15.63, 11.08], [5.08, 15.04, 11.25], [5.4, 17.69, 11.38], [0.86, 17.87, 11.71], [2.77, 12.04, 11.68], [6.28, 9.85, 11.88], [3.48, 13.59, 12.05], [3.41, 16.18, 12.33], [3.89, 10.91, 12.39], [4.05, 17.8, 12.54], [5.91, 11.97, 12.55], [1.37, 12.15, 12.75], [1.65, 14.74, 12.87], [6.13, 14.21, 13.09], [1.05, 16.84, 13.67], [1.05, 9.25, 14.15], [6.13, 11.88, 14.73], [1.65, 11.35, 14.95], [1.37, 13.94, 15.08], [5.91, 14.12, 15.27], [0.65, 17.33, 15.28], [3.89, 15.18, 15.43], [3.41, 9.91, 15.49], [3.39, 12.45, 15.96], [6.31, 16.23, 16.02], [2.75, 14.07, 16.17], [4.29, 17.28, 16.18], [2.03, 17.46, 16.38], [5.15, 11.02, 16.5], [0.67, 10.48, 16.72], [5.75, 13.11, 17.3], [2.35, 14.57, 17.78], [4.07, 17.2, 18.37], [1.75, 16.66, 18.59], [5.44, 10.22, 18.71], [0.89, 10.4, 18.91], [6.16, 13.61, 18.92], [2.91, 11.45, 19.07], [6.78, 15.24, 19.08], [6.71, 17.9, 19.61], [0.52, 12.53, 19.67], [4.06, 10.36, 19.79], [2.55, 13.56, 19.8], [4.78, 13.59, 20.01], [5.14, 16.35, 20.2], [2.86, 15.75, 20.25], [0.41, 9.23, 20.87], [4.54, 10.8, 21.4], [2.78, 13.52, 22.07], [4.95, 12.89, 22.29], [5.03, 15.23, 22.19], [2.84, 15.79, 22.43], [0.38, 9.79, 22.51], [0.73, 16.51, 22.04], [6.4, 11.23, 23.24], [6.73, 13.85, 23.45], [2.55, 17.24, 24.04], [6.42, 15.83, 23.27], [3.95, 9.57, 23.25], [2.0, 10.36, 22.67], [1.63, 12.41, 23.57], [3.87, 11.67, 24.17], [4.52, 15.38, 25.37], [1.48, 3.56, 37.77], [4.26, 3.56, 37.76], [2.87, 2.05, 37.99], [6.27, 3.56, 37.76], [6.28, 2.06, 36.45], [2.87, 2.06, 35.82], [4.89, 3.56, 34.37], [0.85, 3.56, 34.37], [6.27, 2.06, 34.38], [2.87, 3.56, 34.37], [2.87, 2.06, 32.96], [6.27, 2.06, 32.32], [1.49, 3.56, 30.88], [4.25, 3.57, 30.88], [2.87, 2.06, 30.88], [6.27, 3.57, 30.88], [6.25, 2.05, 29.45], [2.88, 2.06, 28.77], [4.89, 3.57, 27.31], [0.86, 3.55, 27.48], [6.26, 2.05, 27.4], [2.86, 3.58, 27.26], [2.77, 2.09, 25.84], [6.37, 2.15, 25.37], [1.48, 6.58, 37.77], [4.26, 6.58, 37.76], [2.87, 5.07, 37.99], [6.27, 6.58, 37.76], [6.28, 5.07, 36.45], [2.87, 5.07, 35.82], [4.89, 6.58, 34.37], [0.85, 6.58, 34.37], [6.27, 5.07, 34.38], [2.87, 6.58, 34.37], [2.87, 5.07, 32.96], [6.27, 5.07, 32.32], [1.49, 6.58, 30.88], [4.25, 6.59, 30.88], [2.87, 5.07, 30.88], [6.27, 6.58, 30.88], [6.23, 5.08, 29.48], [2.9, 5.07, 28.79], [4.88, 6.59, 27.36], [0.85, 6.59, 27.54], [6.27, 5.09, 27.47], [2.88, 6.57, 27.36], [2.8, 5.12, 25.88], [6.6, 5.04, 25.51], [1.48, 9.59, 37.77], [4.26, 9.59, 37.76], [2.87, 8.08, 37.99], [6.27, 9.59, 37.76], [6.28, 8.09, 36.45], [2.87, 8.09, 35.82], [4.89, 9.59, 34.37], [0.85, 9.59, 34.37], [6.27, 8.09, 34.38], [2.87, 9.59, 34.37], [2.87, 8.09, 32.96], [6.27, 8.09, 32.32], [1.49, 9.59, 30.88], [4.25, 9.6, 30.88], [2.87, 8.09, 30.88], [6.27, 9.6, 30.88], [6.25, 8.09, 29.45], [2.89, 8.1, 28.8], [4.88, 9.6, 27.34], [0.82, 9.63, 27.33], [6.27, 8.09, 27.39], [2.84, 9.58, 27.31], [2.68, 8.04, 25.94], [6.51, 8.07, 25.37], [1.48, 12.61, 37.77], [4.26, 12.61, 37.76], [2.87, 11.1, 37.99], [6.27, 12.61, 37.76], [6.28, 11.1, 36.45], [2.87, 11.1, 35.82], [4.89, 12.61, 34.37], [0.85, 12.61, 34.37], [6.27, 11.1, 34.38], [2.87, 12.61, 34.37], [2.87, 11.1, 32.96], [6.27, 11.1, 32.32], [1.49, 12.61, 30.88], [4.25, 12.62, 30.88], [2.87, 11.1, 30.88], [6.27, 12.61, 30.88], [6.31, 11.1, 29.45], [2.83, 11.09, 28.81], [4.91, 12.61, 27.58], [0.85, 12.6, 27.24], [6.26, 11.13, 27.35], [2.89, 12.59, 27.36], [3.07, 11.12, 25.99], [5.84, 11.32, 25.33], [1.48, 15.62, 37.77], [4.26, 15.62, 37.76], [2.87, 14.11, 37.99], [6.27, 15.62, 37.76], [6.28, 14.12, 36.45], [2.87, 14.12, 35.82], [4.89, 15.62, 34.37], [0.85, 15.62, 34.37], [6.27, 14.12, 34.38], [2.87, 15.62, 34.37], [2.87, 14.12, 32.96], [6.27, 14.12, 32.32], [1.49, 15.62, 30.88], [4.25, 15.63, 30.88], [2.87, 14.12, 30.88], [6.27, 15.63, 30.88], [6.32, 14.12, 29.48], [2.83, 14.11, 28.82], [4.88, 15.63, 27.5], [0.84, 15.64, 27.4], [6.28, 14.12, 27.44], [2.84, 15.62, 27.38], [3.15, 14.11, 26.04], [6.26, 14.17, 25.4], [1.48, 0.55, 37.77], [4.26, 0.55, 37.76], [2.87, 17.13, 37.99], [6.27, 0.55, 37.76], [6.28, 17.13, 36.45], [2.87, 17.13, 35.82], [4.89, 0.55, 34.37], [0.85, 0.55, 34.37], [6.27, 17.13, 34.38], [2.87, 0.55, 34.37], [2.87, 17.13, 32.96], [6.27, 17.13, 32.32], [1.49, 0.55, 30.88], [4.25, 0.56, 30.88], [2.87, 17.13, 30.88], [6.27, 0.55, 30.88], [6.29, 17.14, 29.47], [2.85, 17.15, 28.79], [4.87, 0.56, 27.41], [0.84, 0.55, 27.34], [6.26, 17.14, 27.43], [2.86, 0.55, 27.24], [2.88, 17.08, 25.9], [5.91, 16.98, 25.43]], "largest_force_eV_per_A": 0.042}, "notes_on_the_results": {"warnings": ["The joined cell has rearranged, moving an atom of O in Y₂GeO₅ by 1.5 Å, and another search could end elsewhere.", "The crystals have begun to react or mix, and the values include that. These atoms have lost at least half of their shortest bonds to their own crystal, and are bonded to the other: 1 Ge of Y₂GeO₅ (from O to Ti) and 4 O of Y₂GeO₅ (from Ge to Ti)."]}, "run_times": ["structure search with the learned potential PET-MAD and D3 (304 atoms): 966 s on 16 vCPUs (AMD EPYC).", "r²SCAN+rVV10 potentials and edges of a bulk crystal in our DFT code (32 atoms): 24 s on 16 vCPUs (Intel Xeon).", "HSE06 band edges of a bulk crystal in our DFT code (32 atoms): 8 s on 60 vCPUs (AMD EPYC).", "r²SCAN+rVV10 relaxation of a slab in our DFT code, 2 runs (304 atoms): 1,660 to 2,271 s each on 60 vCPUs (Intel Xeon).", "r²SCAN+rVV10 single point of a slab in our DFT code, 2 runs (304 atoms): 691 to 886 s each on 60 vCPUs (Intel Xeon).", "r²SCAN+rVV10 relaxation of a slab in our DFT code, 3 runs (144 to 160 atoms): 519 to 832 s each on 16 vCPUs (Intel Xeon).", "r²SCAN+rVV10 single point of a slab in our DFT code, 3 runs (144 to 160 atoms): 244 to 295 s each on 16 vCPUs (Intel Xeon)."]}